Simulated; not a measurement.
{"material": "P4₂/nmc ZrO₂(001) on P2₁/c La₂SiO₅(100)", "family": "junctions of semiconductors and insulators", "design": {"substrate": "La2SiO5", "film": "ZrO2 P4_2/nmc", "fit": 1}, "method": "One abrupt interface between two stoichiometric slabs in vacuum, at 0 K, with the film strained to the substrate. Indices are on the axes of each space group's standard setting. Each crystal was relaxed beforehand in r²SCAN+rVV10 in VASP. The learned potential PET-MAD ranked its faces and endings, and with D3 chose the arrangement, and but for magnetic metals and some other magnets set the film's thinning and inner displacements and each slab's far face, which DFT holds as they are. r²SCAN+rVV10 in our DFT code (PAW, 480 eV, dipole correction) relaxed up to 6 Å on each side of the interface, and the same atoms of each slab alone, for up to three pairs of endings. The values are those of the pair with the highest work of separation less the cost of its two cuts, which is the potential's less what the bare slabs gain in DFT. Band edges are those of the unstrained bulk crystals in HSE06, plus any spin–orbit shift from r²SCAN in VASP, lined up by the atoms' potentials in each slab's middle, and followed to the interface along any field there.", "check_against_measurements": {"summary": "The valence offsets were compared with published measurements on 103 pairs, whatever face was measured, and the conduction offsets on 40, many of them derived from measured gaps. They were 0.91 and 0.93 eV off (root mean square). Half of the valence offsets were within 0.38 eV, but 19 missed by over 1 eV, and the worst by 3.9 eV. Sorted afterwards, those with a face that is said to be made neutral by a partly filled plane, or with a warning of a field, did no better than predicting no change, and those with a gap of over 6 eV were about 1.2 eV off. The work and the dipole are unchecked. About a fifth of the library was added after this comparison: most of its magnets, ordered alloys and semimetals, every crystal of over 24 atoms, and those with Pr, Nd or a noble gas.", "properties": {"valence offset": {"bar": "missed, with a mean error in a change of 0.92 eV, against a bar of 0.35 and 1.76 for predicting no change", "least_change_taken_as_resolved": "0.95 eV"}, "conduction offset": {"bar": "missed, with a mean error in a change of 0.70 eV, against a bar of 0.35 and 1.42 for predicting no change", "least_change_taken_as_resolved": "0.95 eV"}}}, "warnings": ["Only those faces of La₂SiO₅ that have small cells were tried, so it may have one of lower energy.", "Nothing tests how far the two crystals would react in time, or whether this interface could be grown. Other faces, endings or oxygen contents can give very different values."], "substrate": {"formula": "La2SiO5", "space_group": "P2_1/c", "lattice_lengths_A": [9.279, 7.502, 7.012], "face": "(100)", "cells_in_the_ending": 1, "outer_planes_before_relaxing": "La₂O₂, O₂ at 0.4 Å, Si₂O₂ at 1.0 Å, O₄ at 2.6 Å", "on_the_relaxed_bare_face": "each element's outermost atom lies at a depth of 0.0 Å for O, 0.1 Å for La and 0.6 Å for Si", "hse06_gap_eV": 6.24, "r2scan_rvv10_gap_without_spin_orbit_coupling_eV": 5.07, "spin_orbit_coupling_included": true, "bare_ionisation_energy_eV": 6.05, "bare_electron_affinity_eV": -0.2}, "film": {"formula": "ZrO2", "space_group": "P4_2/nmc", "lattice_lengths_A": [3.596, 3.596, 5.201], "face": "(001)", "cells_in_the_ending": 1, "outer_planes_before_relaxing": "O, Zr at 1.0 Å, O at 2.1 Å, O at 2.6 Å", "on_the_relaxed_bare_face": "each element's outermost atom lies at a depth of 0.0 Å for O and 0.8 Å for Zr", "note": "The lattice lengths are the unstrained crystal's, and the bare levels the strained film's.", "hse06_gap_eV": 5.69, "r2scan_rvv10_gap_without_spin_orbit_coupling_eV": 4.58, "spin_orbit_coupling_included": true, "bare_ionisation_energy_eV": 8.68, "bare_electron_affinity_eV": 2.98}, "fit": "4 cells of ZrO₂(001) on 1 of La₂SiO₅(100), with [010] along [001], in 52.6 Å² and 180 atoms; the film is strained by +4.3% and −2.5% in the plane and +0.0% along its normal", "values": {"valence_offset_eV": -0.92, "conduction_offset_eV": -1.47, "work_of_separation_J_per_m2": 1.46, "shortest_distance_across_A": 2.06, "interface_dipole_eV": 1.72, "alignment": "staggered (type II), with the lower conduction edge in ZrO₂ and the higher valence edge in La₂SiO₅"}, "standard_errors": {}, "definitions": {"valence_offset_eV": "The film's valence edge less the substrate's.", "conduction_offset_eV": "The film's conduction edge less the substrate's.", "work_of_separation_J_per_m2": "The energy to part the interface into two relaxed slabs, with the film still strained.", "shortest_distance_across_A": "The shortest distance between an atom of the substrate and one of the film.", "interface_dipole_eV": "How far joining raises the film's levels against the substrate's, from where a common vacuum level puts them."}, "search": ["the learned potential PET-MAD, with D3's dispersion, relaxed 32 placings, and has a work of separation of 1.51 J/m² for this one", "La₂SiO₅ ends, before relaxing and in one cell of its face, in La₂O₂, O₂ at 0.4 Å, Si₂O₂ at 1.0 Å, O₄ at 2.6 Å", "ZrO₂ ends, before relaxing and in one cell of its face, in O, Zr at 1.0 Å, O at 2.1 Å, O at 2.6 Å"], "other_endings": [], "bonding": "shortest distance across 2.06 Å (Zr–O, the film's atom first); contacts within 1.17 times their covalent radii and 0.7 Å of both atoms' shortest: Zr–O 3.8 per nm² at 2.06–2.07 Å, O–La 5.7 per nm² at 2.38–3.03 Å", "structure": {"cell_A": [[7.012, 0.0, 0.0], [0.0, 7.502, 0.0], [0.0, 0.0, 57.6]], "symbols": "O O La La O O Si Si O O O O O O La La La La O O O O O O Si Si O O La La O O O O La La O O Si Si O O O O O O La La La La O O O O O O Si Si O O La La O O O O La La O O Si Si O O O O O O La La La La O O O O O O Si Si O O La La O O O Zr O O Zr O O Zr O O Zr O O Zr O O Zr O O Zr O O Zr O O Zr O O Zr O O Zr O O Zr O O Zr O O Zr O O Zr O O Zr O O Zr O O Zr O O Zr O O Zr O O Zr O O Zr O O Zr O O Zr O O Zr O O Zr O O Zr O O Zr O", "substrate_atoms": 96, "positions_from_the_learned_potential_A": [[3.19, 2.06, 6.79], [6.69, 1.68, 6.8], [3.08, 4.42, 6.77], [6.58, 6.83, 6.77], [5.38, 4.18, 6.75], [1.88, 7.06, 6.75], [3.0, 0.57, 7.38], [6.5, 3.17, 7.39], [0.81, 4.18, 7.42], [4.32, 7.07, 7.42], [2.75, 0.82, 9.02], [6.26, 2.93, 9.03], [3.13, 4.63, 9.02], [6.64, 6.61, 9.02], [0.79, 4.69, 9.91], [4.3, 6.56, 9.9], [4.02, 2.74, 10.15], [0.52, 1.01, 10.15], [1.76, 2.82, 11.03], [5.26, 0.93, 11.03], [2.02, 6.49, 11.1], [5.53, 4.76, 11.1], [4.12, 3.22, 12.61], [0.61, 0.53, 12.61], [1.83, 6.92, 12.67], [5.33, 4.34, 12.67], [6.6, 3.47, 13.24], [3.09, 0.28, 13.24], [1.92, 2.6, 13.46], [5.43, 1.15, 13.46], [1.59, 5.65, 13.62], [5.09, 5.61, 13.62], [0.29, 1.86, 15.25], [3.79, 1.89, 15.25], [6.96, 4.91, 15.41], [3.46, 6.35, 15.41], [2.29, 4.03, 15.63], [5.79, 7.22, 15.63], [0.05, 0.58, 16.21], [3.55, 3.17, 16.21], [4.77, 4.28, 16.26], [1.26, 6.97, 16.26], [6.86, 0.99, 17.78], [3.36, 2.76, 17.78], [0.12, 4.7, 17.84], [3.62, 6.55, 17.84], [4.86, 4.69, 18.73], [1.36, 6.57, 18.73], [1.06, 2.82, 18.93], [4.57, 0.94, 18.93], [5.81, 2.8, 19.83], [2.3, 0.95, 19.83], [6.07, 6.51, 19.88], [2.57, 4.74, 19.88], [1.16, 3.22, 21.41], [4.66, 0.53, 21.41], [5.88, 6.92, 21.46], [2.37, 4.34, 21.46], [3.64, 3.47, 22.04], [0.13, 0.28, 22.04], [5.97, 2.6, 22.25], [2.47, 1.15, 22.25], [5.64, 5.65, 22.41], [2.13, 5.61, 22.41], [4.34, 1.86, 24.05], [0.83, 1.89, 24.05], [4.0, 4.91, 24.2], [0.5, 6.35, 24.2], [6.34, 4.03, 24.42], [2.83, 7.22, 24.42], [4.1, 0.58, 25.0], [0.59, 3.17, 25.0], [1.8, 4.28, 25.05], [5.31, 6.97, 25.05], [3.9, 0.98, 26.57], [0.39, 2.77, 26.57], [4.16, 4.72, 26.6], [0.66, 6.54, 26.6], [1.88, 4.7, 27.54], [5.38, 6.56, 27.54], [5.11, 2.83, 27.72], [1.6, 0.92, 27.74], [2.87, 2.81, 28.51], [6.37, 0.94, 28.52], [3.09, 6.4, 28.8], [6.6, 4.85, 28.77], [5.21, 3.23, 30.19], [1.7, 0.53, 30.2], [2.98, 7.01, 30.32], [6.49, 4.25, 30.29], [0.73, 3.25, 30.53], [4.23, 0.52, 30.56], [2.97, 2.74, 30.93], [6.47, 1.03, 30.96], [2.81, 5.82, 31.42], [6.32, 5.43, 31.39], [4.41, 1.79, 50.85], [6.17, 1.79, 49.86], [6.17, 3.66, 48.99], [4.41, 1.79, 48.22], [4.4, 3.66, 47.31], [6.15, 3.67, 46.27], [4.4, 1.8, 45.67], [6.15, 1.8, 44.63], [6.15, 3.67, 43.64], [4.4, 1.8, 43.07], [4.4, 3.67, 42.08], [6.15, 3.67, 41.01], [4.4, 1.8, 40.5], [6.15, 1.8, 39.43], [6.15, 3.67, 38.43], [4.39, 1.79, 37.89], [4.43, 3.63, 36.9], [6.14, 3.8, 35.79], [4.38, 1.81, 35.35], [6.15, 1.6, 34.39], [6.13, 3.11, 33.06], [0.91, 1.79, 50.85], [2.66, 1.79, 49.86], [2.66, 3.66, 48.99], [0.9, 1.79, 48.22], [0.89, 3.66, 47.31], [2.65, 3.67, 46.27], [0.89, 1.8, 45.67], [2.65, 1.8, 44.63], [2.64, 3.67, 43.64], [0.89, 1.8, 43.07], [0.89, 3.67, 42.08], [2.65, 3.67, 41.01], [0.89, 1.8, 40.5], [2.65, 1.8, 39.43], [2.64, 3.68, 38.48], [0.9, 1.8, 37.89], [0.86, 3.64, 36.89], [2.65, 3.74, 35.9], [0.9, 1.85, 35.35], [2.64, 2.12, 34.36], [2.74, 3.6, 33.09], [4.41, 5.54, 50.85], [6.17, 5.54, 49.86], [6.17, 7.41, 48.99], [4.41, 5.54, 48.22], [4.4, 7.41, 47.31], [6.15, 7.42, 46.27], [4.4, 5.55, 45.67], [6.15, 5.55, 44.63], [6.15, 7.42, 43.64], [4.4, 5.55, 43.07], [4.4, 7.42, 42.08], [6.15, 7.42, 41.01], [4.4, 5.55, 40.5], [6.15, 5.55, 39.43], [6.15, 7.42, 38.48], [4.4, 5.55, 37.72], [4.37, 7.46, 36.88], [6.16, 7.45, 35.9], [4.45, 5.64, 34.26], [6.19, 5.16, 33.44], [6.24, 0.13, 33.1], [0.91, 5.54, 50.85], [2.66, 5.54, 49.86], [2.66, 7.41, 48.99], [0.9, 5.54, 48.22], [0.89, 7.41, 47.31], [2.65, 7.42, 46.27], [0.89, 5.55, 45.67], [2.65, 5.55, 44.63], [2.64, 7.42, 43.64], [0.89, 5.55, 43.07], [0.89, 7.42, 42.08], [2.65, 7.42, 41.01], [0.89, 5.55, 40.5], [2.65, 5.55, 39.43], [2.65, 7.42, 38.42], [0.88, 5.55, 37.72], [0.93, 7.46, 36.89], [2.64, 7.26, 35.77], [0.92, 5.55, 34.26], [2.68, 6.05, 33.49], [2.61, 0.59, 33.08]], "relaxed_positions_A": [[3.19, 2.06, 6.79], [6.69, 1.68, 6.8], [3.08, 4.42, 6.77], [6.58, 6.83, 6.77], [5.38, 4.18, 6.75], [1.88, 7.06, 6.75], [3.0, 0.57, 7.38], [6.5, 3.17, 7.39], [0.81, 4.18, 7.42], [4.32, 7.07, 7.42], [2.75, 0.82, 9.02], [6.26, 2.93, 9.03], [3.13, 4.63, 9.02], [6.64, 6.61, 9.02], [0.79, 4.69, 9.91], [4.3, 6.56, 9.9], [4.02, 2.74, 10.15], [0.52, 1.01, 10.15], [1.76, 2.82, 11.03], [5.26, 0.93, 11.03], [2.02, 6.49, 11.1], [5.53, 4.76, 11.1], [4.12, 3.22, 12.61], [0.61, 0.53, 12.61], [1.83, 6.92, 12.67], [5.33, 4.34, 12.67], [6.6, 3.47, 13.24], [3.09, 0.28, 13.24], [1.92, 2.6, 13.46], [5.43, 1.15, 13.46], [1.59, 5.65, 13.62], [5.09, 5.61, 13.62], [0.29, 1.86, 15.25], [3.79, 1.89, 15.25], [6.96, 4.91, 15.41], [3.46, 6.35, 15.41], [2.29, 4.03, 15.63], [5.79, 7.22, 15.63], [0.05, 0.58, 16.21], [3.55, 3.17, 16.21], [4.77, 4.28, 16.26], [1.26, 6.97, 16.26], [6.86, 0.99, 17.78], [3.36, 2.76, 17.78], [0.12, 4.7, 17.84], [3.62, 6.55, 17.84], [4.86, 4.69, 18.73], [1.36, 6.57, 18.73], [1.06, 2.82, 18.93], [4.57, 0.94, 18.93], [5.81, 2.8, 19.83], [2.3, 0.95, 19.83], [6.07, 6.51, 19.88], [2.57, 4.74, 19.88], [1.16, 3.22, 21.41], [4.66, 0.53, 21.41], [5.88, 6.92, 21.46], [2.37, 4.34, 21.46], [3.64, 3.47, 22.04], [0.13, 0.28, 22.04], [5.97, 2.6, 22.25], [2.47, 1.15, 22.25], [5.64, 5.65, 22.41], [2.13, 5.61, 22.41], [4.34, 1.86, 24.05], [0.83, 1.89, 24.05], [4.0, 4.91, 24.2], [0.5, 6.35, 24.2], [6.34, 4.03, 24.42], [2.83, 7.22, 24.42], [4.1, 0.58, 25.0], [0.59, 3.17, 25.0], [1.8, 4.28, 25.05], [5.31, 6.97, 25.05], [3.9, 0.98, 26.58], [0.4, 2.77, 26.58], [4.16, 4.7, 26.62], [0.66, 6.55, 26.63], [1.88, 4.69, 27.52], [5.38, 6.56, 27.53], [5.12, 2.83, 27.72], [1.61, 0.92, 27.74], [2.88, 2.82, 28.54], [6.38, 0.93, 28.55], [3.1, 6.4, 28.81], [6.61, 4.85, 28.79], [5.21, 3.22, 30.22], [1.7, 0.53, 30.23], [2.99, 7.0, 30.33], [6.5, 4.25, 30.31], [0.73, 3.25, 30.59], [4.23, 0.51, 30.6], [2.97, 2.72, 30.93], [6.48, 1.04, 30.95], [2.82, 5.82, 31.44], [6.32, 5.43, 31.42], [4.41, 1.79, 50.87], [6.17, 1.79, 49.89], [6.17, 3.67, 49.02], [4.41, 1.79, 48.25], [4.4, 3.67, 47.34], [6.15, 3.68, 46.3], [4.4, 1.81, 45.69], [6.15, 1.8, 44.65], [6.15, 3.68, 43.66], [4.4, 1.8, 43.1], [4.4, 3.68, 42.11], [6.16, 3.68, 41.03], [4.4, 1.8, 40.52], [6.15, 1.8, 39.45], [6.15, 3.68, 38.47], [4.4, 1.8, 37.92], [4.42, 3.64, 36.92], [6.14, 3.82, 35.84], [4.38, 1.81, 35.39], [6.15, 1.6, 34.4], [6.11, 3.12, 33.11], [0.91, 1.79, 50.87], [2.66, 1.79, 49.89], [2.66, 3.67, 49.02], [0.9, 1.79, 48.25], [0.89, 3.67, 47.34], [2.65, 3.68, 46.3], [0.9, 1.81, 45.69], [2.65, 1.8, 44.65], [2.65, 3.68, 43.66], [0.89, 1.8, 43.1], [0.9, 3.68, 42.11], [2.65, 3.68, 41.03], [0.9, 1.8, 40.52], [2.65, 1.8, 39.45], [2.65, 3.69, 38.51], [0.9, 1.81, 37.92], [0.86, 3.64, 36.91], [2.65, 3.75, 35.93], [0.9, 1.85, 35.39], [2.65, 2.12, 34.38], [2.74, 3.61, 33.13], [4.41, 5.55, 50.87], [6.17, 5.54, 49.89], [6.17, 7.42, 49.02], [4.41, 5.54, 48.25], [4.4, 7.42, 47.34], [6.15, 7.43, 46.3], [4.4, 5.56, 45.69], [6.15, 5.56, 44.65], [6.15, 7.43, 43.66], [4.4, 5.55, 43.1], [4.4, 7.43, 42.11], [6.16, 7.43, 41.03], [4.4, 5.56, 40.52], [6.15, 5.56, 39.45], [6.15, 7.43, 38.51], [4.4, 5.56, 37.76], [4.37, 7.47, 36.89], [6.16, 7.44, 35.93], [4.45, 5.66, 34.3], [6.19, 5.2, 33.46], [6.25, 0.13, 33.14], [0.91, 5.55, 50.87], [2.66, 5.54, 49.89], [2.66, 7.42, 49.02], [0.9, 5.54, 48.25], [0.89, 7.42, 47.34], [2.65, 7.43, 46.3], [0.9, 5.56, 45.69], [2.65, 5.56, 44.65], [2.65, 7.43, 43.66], [0.89, 5.55, 43.1], [0.9, 7.43, 42.11], [2.65, 7.43, 41.03], [0.9, 5.56, 40.52], [2.65, 5.56, 39.45], [2.65, 7.43, 38.47], [0.89, 5.56, 37.76], [0.92, 7.47, 36.91], [2.64, 7.27, 35.83], [0.92, 5.55, 34.3], [2.68, 6.03, 33.49], [2.6, 0.59, 33.12]], "largest_force_eV_per_A": 0.054}, "run_times": ["structure search with the learned potential PET-MAD and D3 (180 atoms): 407 s on 16 vCPUs (Intel Xeon).", "r²SCAN+rVV10 potentials and edges of a bulk crystal in our DFT code, 2 runs (6 to 32 atoms): 4 to 19 s each on 16 vCPUs (AMD EPYC, Intel Xeon).", "HSE06 band edges of a bulk crystal in our DFT code (32 atoms): 12 s on 60 vCPUs (AMD EPYC).", "HSE06 band edges of a bulk crystal in our DFT code (6 atoms): 6 s on 16 vCPUs (AMD EPYC).", "r²SCAN+rVV10 relaxation of a slab in our DFT code, 3 runs (84 to 180 atoms): 67 to 655 s each on 16 vCPUs (Intel Xeon).", "r²SCAN+rVV10 single point of a slab in our DFT code, 3 runs (84 to 180 atoms): 99 to 532 s each on 16 vCPUs (Intel Xeon)."]}